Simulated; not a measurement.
{"property": "segregation of a dopant, solute or vacancy to a planar fault", "host": "CdTe", "host_structure": "zinc-blende", "fault": "coherent twin boundary on (1 1 1)", "guest": "interstitial Cu, at a charge of +1", "series": ["Interstitials at the coherent twin boundary on (1 1 1) in zinc-blende CdTe"], "definition": "A segregation energy is that of the cell with the guest at a site, less that with it at the reference, 7.5 Å from the fault's middle. A negative one means that the fault binds the guest. The twin is a rotated one, which keeps the crystal's polarity. The cell has a uniform background of opposite charge, and no free carriers. The record is for this charge alone, which needn't be the stable one. The fault is polar: in r²SCAN an electron's potential energy steps by +0.008 eV across it, as the height rises towards the cation face. So a positive guest lies 0.008 eV higher anywhere below the fault, until free carriers screen the step. Its energies are shifted to count from the crystal on the other side, with the repeated cell's own field taken out. Every method takes r²SCAN's step, so they agree more than they otherwise would.", "method": "r²SCAN, with plane waves and PAW, in a fixed periodic cell of 240 sites, in which the faults lie 19 Å apart and the guest 16.1 Å from its images. The learned potential PET-MAD, which knows no charge, relaxed 25 starts, in the empty spheres and bonds near the fault and far from it. r²SCAN relaxed every atom from 21 starts, among them the potential's lowest forms, shaken and without symmetry. The plane waves faded out smoothly about a cutoff of 450 eV, with Gaussian smearing of 0.01 eV, and energies are taken to zero width. The k-mesh was 2×2×1, shifted off Γ. The DFT code's search for lower electronic states ran on each final structure, and included magnetic ones. HSE06 and PBEsol repeated the main sites as single points on r²SCAN's structures, at 360 and 360 eV. The structures were scaled by 0.990 for PBEsol, which brings the pure host to that functional's own volume. There is no spin–orbit coupling, and no vibration or temperature. Neighbours are listed out to 3.46 Å, or to 1.22 times the nearest one's distance if that is more.", "known_errors": "No segregation energy has been checked against a measurement. Wider or longer cells moved ten guests' energies by 0.003 eV (3%) on average, and at most by 0.019. A search with about three times the starts, and harder shakes, changed one of 32 cases drawn at random by over 0.01 eV: an interstitial H, by 0.08. None of those guests had a lone pair.", "segregation_energy_on_the_lowest_site_found_in_the_fault's_own_layers_eV": {"r2SCAN": -0.034, "HSE06": -0.013, "PBEsol": -0.048}, "agreement": "The methods agree on the sign. They span 0.035, or 111% of their mean size.", "sites": [{"height_ang": 0.07, "segregation_energy_eV": {"r2SCAN": -0.034, "HSE06": -0.013, "PBEsol": -0.048}, "r2SCAN": {"neighbours_ang": "1 Te at 2.605, 2 Te at 2.654, 1 Cd at 2.732, 2 Cd at 2.904", "bader_charge_e": 0.22, "gap_on_a_mesh_that_misses_the_band_edges_eV": 1.63}}, {"height_ang": 1.6, "segregation_energy_eV": {"r2SCAN": -0.008}, "r2SCAN": {"neighbours_ang": "3 Te at 2.638, 3 Cd at 2.912", "bader_charge_e": 0.23, "gap_on_a_mesh_that_misses_the_band_edges_eV": 1.6}}, {"height_ang": -2.23, "segregation_energy_eV": {"r2SCAN": 0.01}, "r2SCAN": {"neighbours_ang": "3 Te at 2.641, 3 Cd at 2.917", "bader_charge_e": 0.24, "gap_on_a_mesh_that_misses_the_band_edges_eV": 1.6}}, {"height_ang": 3.89, "segregation_energy_eV": {"r2SCAN": -0.004}, "r2SCAN": {"neighbours_ang": "2 Te at 2.641, 1 Te at 2.644, 2 Cd at 2.913, 1 Cd at 2.918", "bader_charge_e": 0.23, "gap_on_a_mesh_that_misses_the_band_edges_eV": 1.63}}, {"height_ang": 5.35, "segregation_energy_eV": {"r2SCAN": 0.01}, "r2SCAN": {"neighbours_ang": "3 Te at 2.642, 3 Cd at 2.917", "bader_charge_e": 0.24, "gap_on_a_mesh_that_misses_the_band_edges_eV": 1.6}}, {"height_ang": -6.02, "segregation_energy_eV": {"r2SCAN": 0.019}, "r2SCAN": {"neighbours_ang": "3 Te at 2.642, 3 Cd at 2.917", "bader_charge_e": 0.24, "gap_on_a_mesh_that_misses_the_band_edges_eV": 1.6}}, {"height_ang": -7.47, "role": "the reference", "stands_at_eV": 0.008, "r2SCAN": {"neighbours_ang": "3 Te at 2.643, 3 Cd at 2.916", "bader_charge_e": 0.23, "gap_on_a_mesh_that_misses_the_band_edges_eV": 1.63}}], "clean_fault_r2SCAN": {"energy_mJ_per_m2": 4.6, "expansion_along_the_normal_ang": 0.01, "volume_for_each_site_ang3": 35.27}, "perfect_crystal_r2SCAN": {"space_group": "F-43m (216)", "unstrained_cell_to_which_the_indices_refer": {"a_ang": 6.558, "b_ang": 6.558, "c_ang": 6.558, "alpha": 90.0, "beta": 90.0, "gamma": 90.0}, "bulk_modulus_at_fixed_shape_and_sites_GPa": 40, "unstrained_gap_eV": 1.17}, "structures_r2SCAN": {"about": "The atoms are those nearest the guest, in Å from it, with z along the fault's normal.", "cell_ang": [[13.911, -8.031, 0.0], [0.0, 16.063, 0.0], [0.0, 0.0, 37.88]], "at_a_height_of_0.07_ang": ["Cu 0.000 0.000 0.000", "Te 0.001 0.913 -2.439", "Te -2.242 -0.463 1.344", "Te 2.242 -0.464 1.344", "Cd 0.001 1.039 2.526", "Cd -2.390 -0.495 -1.570", "Cd 2.393 -0.495 -1.571", "Te 0.001 3.619 1.384", "Cd 0.000 3.615 -1.465", "Cd -2.290 -3.174 2.322", "Cd 2.292 -3.174 2.322", "Te -2.324 -3.162 -2.459", "Te 2.325 -3.161 -2.459", "Te 0.001 -4.497 1.337", "Cd 0.001 -4.486 -1.504"], "at_the_reference": ["Cu 0.000 0.000 0.000", "Te -0.893 -0.516 -2.431", "Te -0.904 2.117 1.301", "Te 1.381 -1.841 1.301", "Cd -0.891 2.267 -1.601", "Cd 1.518 -1.906 -1.601", "Cd 1.507 0.870 2.341", "Te -3.234 -1.867 1.321", "Cd -3.252 -1.878 -1.510", "Cd -0.944 -3.226 2.286", "Cd -3.265 0.796 2.286", "Te 3.772 2.178 1.305", "Te 1.458 3.525 -2.494", "Te 3.782 -0.500 -2.494", "Cd 3.762 2.172 -1.535"]}, "run_times": ["r²SCAN relaxation of the perfect crystal, in the DFT code (2 atoms): 9 s on 8 vCPUs (AMD EPYC).", "r²SCAN relaxation of a fault, with single points of it and of the perfect crystal, in the DFT code, 2 runs (20 to 36 atoms): 92 to 257 s each on 16 vCPUs (AMD EPYC).", "a search of a guest's sites and forms on the learned potential PET-MAD (240 atoms): 265 s on 16 vCPUs (AMD EPYC).", "r²SCAN runs of the wide cell without a guest, in the DFT code, 2 runs (240 atoms): 134 to 356 s each on 16 vCPUs (AMD EPYC, Intel Xeon).", "r²SCAN relaxation and single point of a guest at one site, in the DFT code, 21 runs (241 atoms): 818 to 6,228 s each on 32 vCPUs (AMD EPYC, Intel Xeon).", "HSE06 single points on r²SCAN's structures, in the DFT code (241 atoms): 165 s on one H100.", "PBEsol search for the perfect crystal's volume, in the DFT code (2 atoms): 4 s on 8 vCPUs (AMD EPYC).", "PBEsol single points on r²SCAN's structures, in the DFT code (241 atoms): 242 s on 32 vCPUs (AMD EPYC).", "PBEsol single points on r²SCAN's structures, in the DFT code (241 atoms): 20 s on one H100."]}